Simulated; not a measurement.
{"property": "local vibrational modes of a defect", "host": "α-quartz SiO₂", "formula": "SiO2", "defect": "C on a site of Si paired with S on a site of O", "symbol": "C_Si–S_O", "charge": "+1", "space_group_of_the_host": "P3_221", "series": ["Local modes of C on a site of Si paired with another defect, in α-quartz SiO₂", "Local modes of C_Si–S_O in α-quartz SiO₂, by charge", "Local modes of C_Si–S_O(+1) across hosts"], "method": "Every value is calculated by DFT, and not measured, in the plane-wave PAW program VASP 6.6.1, and is in the meta-GGA r²SCAN unless it's under another method's name. The cell has 72 sites, on the lattice of r²SCAN in our DFT code, with one mean-value k-point, a cutoff of 500 eV and the PAW files C_GW_new, O_GW_new, S_GW and Si. Its charge has a uniform background, and its forces no correction for that. Each run began with a rough one in PBEsol, from neutral atoms, whose mismatch in charge can set off a BRMIX warning there. The form and spin that it starts from were the lowest at this charge in HSE06, in a search of many sites, shapes and spins in our DFT code, on an earlier build, in which this charge is stable for some Fermi levels. That leaves out states whose carrier spreads into the host's bands. Such a search misses a lower form in about 4% of cases. r²SCAN relaxed that start, and moved the light atom (C#1) by ±0.02 Å along three axes. The other force constants began as the perfect supercell's in r²SCAN, with guessed springs for new bonds. Those that a local mode needs were then calculated, by further moves along it, until at least 95% of it lay along calculated moves. That analysis is by our own code. To compare methods, the screened hybrid HSE06 and the GGAs PBEsol and RPBE were each set to relax the defect in that cell, and to move it there along the highest of those modes, up to three (only the highest of a degenerate set), allowing for a small change in their shape. All keep that one lattice. Each method's own would change its values. There is no dispersion term, spin–orbit coupling, temperature or zero-point expansion of the lattice.", "lab_check": "For modes of heavier atoms, r²SCAN passed a check against 45 measured lines in semiconductors, with none in an oxide. It found no mode for one. Its harmonic values of the rest were 2.0% off on average and 9% at worst, and its changes between defects in one host were 8% off, with the right sign in 269 of the 270 that were over 3%. HSE06 was about 2% off, and PBEsol and RPBE 3 to 4% too low. Over both H and heavier atoms, 45 isotope shifts were 4.6% off. Most of the measured lines were read in abstracts, reviews and tables, and no mode in a gap of the host's bands was among them.", "known_error": "In 95 defects in oxides, nitrides and other crystals with wide gaps, a cell of about twice this size changed local modes by 0.5% on average and 2.6% at most, but for one that relaxed otherwise. A 2×2×2 k-mesh changed those of about 120 defects by 0.2% on average and 3% at most. Harder PAW files at 950 eV changed 115 defects' modes by 0.5% on average and 7% at most. Moving every atom changed three defects' by at most 0.2%. A mode near a band's edge can count as local in one cell and not in another, and one can be missed if it's weakly localised, above all in a gap, or if it lies mostly on a displaced neighbour. Under 1,000 cm⁻¹ HSE06's values, which come from its forces, are now and then rough. ", "definitions": "A local mode here lies outside the perfect crystal's phonon bands (over 1% above their top, or in a gap and 2.5% clear of them), and has at least 30% of its kinetic energy on the light atoms and their neighbours. The defect's other atoms may have modes of their own, which are given apart, and only where they were calculated and lie over 2% above the bands. The point group is that of the atoms within about 3 Å of the defect, to 0.05 Å. Modes that it makes degenerate are given as one, at their mean, since the cell's shape and its k-points can split them, and can lower the point group too. Wavenumbers are harmonic unless they're called anharmonic, and are for each element's commonest isotope. Whether a mode shows in infrared absorption or Raman scattering isn't calculated. A light atom's force constants and own wavenumbers are with every other atom held, along its three principal axes, and aren't lines of a spectrum. Its quartiles are those of the wavenumbers among which its kinetic energy along that axis is shared once all atoms move. Inside the host's bands these are rough, since they rest mostly on the perfect crystal's force constants, and are no sharp lines. A small v is a vacancy.", "structure_in_r²SCAN": {"shape": "One C lies 0.87 Å from a 4-fold site of Si, with 3 O at 1.28 to 1.29 Å. One S lies 0.68 Å from a 2-fold site of O, with 1 Si at 2.09 Å and 1 C at 2.70 Å. Those two atoms are 2.70 Å apart.", "point_group": "C1", "atoms_Å": {"C#1": "0.000 0.000 0.000", "O#2": "0.634 -0.688 -0.875", "O#3": "-0.362 1.203 -0.268", "O#4": "-0.388 -0.540 1.103", "S#5": "2.238 1.190 0.934"}, "largest_force_left_eV/Å": 0.007}, "electrons_in_r²SCAN": {"net_spin_μB": 1, "moments_in_the_atoms'_spheres_μB": {"S#5": 0.53}, "least_gap_within_one_spin_at_the_k_point_eV": 1.21, "energies_of_other_net_spins_above_it_unrelaxed_eV": {"3 μB": 4.62}}, "top_of_the_host's_phonon_bands_in_r²SCAN": "1226 cm⁻¹, from the force constants of a perfect cell of 144 sites. Those lack the long-range field of the longest longitudinal optical waves, which may lie higher, or in a gap. Without that field a gap among the optical bands can also close, and a mode in it then isn't listed.", "local_modes": [{"r²SCAN_wavenumber_cm⁻¹": 1506, "degeneracy": 1, "lies": "23% above the host's phonon bands", "motion": "It mainly stretches O#2–C#1.", "shares_of_its_kinetic_energy": {"C#1": 0.66, "O#2": 0.22, "O#4": 0.05}, "moves_for_a_longest_of_1": {"C#1": "-0.55 0.44 0.71", "O#2": "0.25 -0.29 -0.32", "O#3": "0.06 -0.13 0.01", "O#4": "0.11 0.06 -0.21"}, "changes_of_bonds_with_those_moves": {"C#1–O#2": 1.49, "C#1–O#3": -0.56, "C#1–O#4": -0.82}, "direction_of_C#1's_move": "45° from the c axis", "isotopes_in_r²SCAN": [{"change": "¹³C in place of ¹²C at C#1", "wavenumber_cm⁻¹": 1468, "shift_cm⁻¹": -38.5}, {"change": "¹⁸O in place of ¹⁶O at O#2", "wavenumber_cm⁻¹": 1489, "shift_cm⁻¹": -17.0}], "by_method_cm⁻¹": {"r²SCAN": 1506, "HSE06": 1559, "PBEsol": 1450, "RPBE": 1428}, "methods'_range_as_%_of_their_mean": 8.8}, {"r²SCAN_wavenumber_cm⁻¹": 1483, "degeneracy": 1, "lies": "21% above the host's phonon bands", "shares_of_its_kinetic_energy": {"C#1": 0.67, "O#3": 0.17, "O#4": 0.1}, "moves_for_a_longest_of_1": {"C#1": "0.05 -0.82 0.57", "O#2": "-0.03 0.06 0.00", "O#3": "-0.12 0.40 -0.16", "O#4": "0.09 0.16 -0.28"}, "changes_of_bonds_with_those_moves": {"C#1–O#2": -0.13, "C#1–O#3": 1.34, "C#1–O#4": -1.15}, "direction_of_C#1's_move": "56° from the c axis", "isotopes_in_r²SCAN": [{"change": "¹³C in place of ¹²C at C#1", "wavenumber_cm⁻¹": 1444, "shift_cm⁻¹": -38.4}], "by_method_cm⁻¹": {"r²SCAN": 1483, "HSE06": 1533, "PBEsol": 1437, "RPBE": 1410}, "methods'_range_as_%_of_their_mean": 8.4}], "light_atoms_in_r²SCAN": [{"atom": "C#1", "neighbours_Å": {"O#2": 1.281, "O#3": 1.285, "O#4": 1.288}, "principal_axes": [{"axis": "-0.54 0.36 0.76", "force_constant_eV/Å²": 73.1, "own_wavenumber_cm⁻¹": 1287, "quartiles_cm⁻¹": [780, 1510, 1510]}, {"axis": "-0.11 0.86 -0.49", "force_constant_eV/Å²": 70.7, "own_wavenumber_cm⁻¹": 1266, "quartiles_cm⁻¹": [840, 1480, 1480]}, {"axis": "0.83 0.35 0.42", "force_constant_eV/Å²": 13.9, "own_wavenumber_cm⁻¹": 560, "quartiles_cm⁻¹": [350, 620, 680]}]}], "bonds_by_method_Å": {"mean from C#1 to O#2, O#3 and O#4": {"r²SCAN": 1.284, "HSE06": 1.277, "PBEsol": 1.297, "RPBE": 1.303}}, "host_crystal": {"primitive_cell_Å": ["4.9192 0.0000 0.0000", "-2.4596 4.2602 0.0000", "0.0000 0.0000 5.4160"], "supercell_matrices": {"72 sites": [[-1, -2, -1], [1, 2, -1], [2, 0, -1]]}}, "run_times": ["r²SCAN relaxation, force constants and local modes, in VASP, in the small cell (72 atoms): 7,548 s on 16 vCPUs (AMD EPYC).", "HSE06 relaxation and displacements, in VASP, in the small cell (72 atoms): 3,656 s on 32 vCPUs (AMD EPYC).", "PBEsol relaxation and displacements, in VASP, in the small cell (72 atoms): 1,105 s on 16 vCPUs (AMD EPYC).", "RPBE relaxation and displacements, in VASP, in the small cell (72 atoms): 1,032 s on 16 vCPUs (AMD EPYC).", "r²SCAN single point at another spin, in VASP, in the small cell (72 atoms): 139 s on 16 vCPUs (AMD EPYC)."]}